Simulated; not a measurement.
{"material": "amorphous Si₅₉Sr₃₅Al₆ oxide", "family": "silicate, aluminate and oxynitride glasses", "design": {"Al": 6, "Mg": 0, "Sr": 35, "La": 0, "Y": 0, "Sc": 0, "Ta": 0, "Ti": 0, "nitrogen": 0}, "nominal_atomic_percent": {"Si": 22.52, "Sr": 13.36, "Al": 2.29, "O": 61.83}, "method": "One small cell of this glass, which a learned potential quenched from the melt. r²SCAN in the DFT code relaxed the atoms without spin, in a cell whose volume the potential had set, and HSE06 was run on the result. A gap lies between a cell's highest filled and lowest empty levels at Γ, so tail and defect states count. The formation energy is from the elements' crystals and O₂ and N₂ molecules, with no correction. The quench is many orders of magnitude faster than any real melt's, and the glass has no hydrogen or pores, so a deposited film may be denser or lighter. This composition may crystallise or unmix when it is really melted.", "check_against_measurements": "None of these values has been checked against measurements.", "atoms_in_the_cell": {"Al": 2, "O": 50, "Si": 18, "Sr": 11}, "shows_crystalline_order": false, "formation_energy_ev_per_atom": -3.111, "r2scan_gap_ev": 4.381, "hse06_gap_ev": 5.42, "relaxation": {"converged": true, "steps": 8, "energy_change_ev": -0.111, "largest_force_left_ev_per_angstrom": 0.038}, "structure_from_the_learned_potential": {"cubic_cell_side_angstrom": 10.655, "positions_angstrom": {"Al": [[3.233, 10.064, 9.533], [9.93, 1.789, 7.613]], "O": [[4.208, 10.192, 8.024], [6.708, 4.858, 0.066], [4.939, 3.643, 4.704], [10.298, 1.973, 9.311], [9.91, 5.111, 1.532], [7.372, 4.239, 2.979], [8.652, 6.399, 3.649], [8.523, 0.766, 7.669], [4.019, 9.007, 0.087], [2.244, 8.498, 8.969], [10.189, 0.804, 4.058], [6.241, 2.57, 1.419], [7.235, 9.056, 10.528], [1.622, 0.249, 9.331], [9.833, 9.308, 10.3], [0.372, 7.182, 2.573], [7.641, 1.721, 3.549], [5.106, 7.248, 1.7], [6.184, 1.313, 6.314], [8.463, 9.995, 2.704], [4.448, 3.521, 10.469], [8.785, 7.586, 1.389], [0.721, 7.959, 6.069], [9.895, 3.39, 6.971], [7.241, 4.932, 5.523], [0.986, 2.748, 4.996], [3.919, 1.004, 10.245], [6.709, 2.513, 9.424], [1.966, 2.754, 10.361], [5.066, 7.663, 7.616], [6.735, 9.596, 7.38], [3.499, 6.134, 8.946], [8.841, 2.59, 1.275], [0.36, 0.8, 6.627], [0.982, 6.35, 8.25], [8.579, 6.985, 9.48], [4.56, 9.612, 2.761], [2.29, 5.303, 2.379], [2.114, 0.331, 4.586], [5.004, 5.071, 6.981], [3.355, 2.424, 1.983], [1.567, 6.607, 0.156], [9.545, 4.07, 4.422], [4.866, 9.33, 5.53], [0.555, 1.068, 1.019], [2.889, 6.611, 6.406], [8.059, 10.383, 5.258], [5.266, 6.276, 4.523], [0.748, 5.247, 5.848], [2.604, 8.043, 2.117]], "Si": [[8.178, 4.924, 4.215], [1.749, 6.66, 1.791], [8.62, 8.233, 10.497], [3.43, 2.32, 0.391], [7.342, 0.278, 6.645], [6.099, 3.393, 10.605], [8.585, 0.406, 3.87], [4.121, 6.354, 7.427], [10.619, 3.874, 5.634], [9.563, 6.475, 2.247], [1.231, 6.563, 6.619], [0.942, 1.45, 10.177], [7.634, 2.772, 2.282], [5.562, 4.95, 5.379], [0.815, 1.088, 5.094], [5.157, 9.254, 7.095], [4.148, 8.56, 1.621], [2.095, 6.955, 9.322]], "Sr": [[4.66, 4.826, 2.457], [0.102, 9.32, 8.026], [5.925, 7.116, 10.044], [9.077, 4.648, 9.953], [0.071, 9.655, 1.928], [6.549, 8.266, 3.622], [2.802, 8.617, 4.63], [8.106, 0.675, 10.355], [0.757, 3.218, 2.274], [4.528, 1.238, 3.972], [4.778, 2.147, 7.991]]}}, "structure_relaxed_by_dft": {"cubic_cell_side_angstrom": 10.655, "positions_angstrom": {"Al": [[3.232, 10.043, 9.52], [9.919, 1.783, 7.607]], "O": [[4.235, 10.207, 8.023], [6.614, 4.868, 0.171], [4.961, 3.656, 4.692], [10.285, 1.956, 9.301], [9.895, 5.12, 1.484], [7.397, 4.248, 2.979], [8.692, 6.373, 3.655], [8.501, 0.786, 7.695], [4.001, 8.983, 0.084], [2.266, 8.501, 8.912], [10.195, 0.843, 4.042], [6.197, 2.567, 1.491], [7.218, 9.043, 10.535], [1.616, 0.234, 9.311], [9.815, 9.238, 10.296], [0.364, 7.183, 2.528], [7.652, 1.737, 3.561], [5.103, 7.264, 1.714], [6.168, 1.331, 6.346], [8.471, 10.021, 2.714], [4.426, 3.475, 10.486], [8.729, 7.597, 1.434], [0.755, 7.966, 6.04], [9.92, 3.385, 6.96], [7.28, 4.912, 5.52], [1.028, 2.754, 5.002], [3.911, 0.969, 10.28], [6.74, 2.542, 9.499], [1.947, 2.708, 10.37], [5.067, 7.687, 7.586], [6.756, 9.607, 7.374], [3.519, 6.135, 8.914], [8.808, 2.604, 1.273], [0.34, 0.794, 6.608], [0.997, 6.375, 8.222], [8.501, 6.916, 9.551], [4.563, 9.639, 2.752], [2.284, 5.317, 2.344], [2.105, 0.332, 4.575], [5.039, 5.093, 6.961], [3.3, 2.392, 2.002], [1.62, 6.651, 0.137], [9.579, 4.05, 4.413], [4.886, 9.373, 5.518], [0.49, 1.037, 0.988], [2.91, 6.605, 6.383], [8.075, 10.445, 5.272], [5.313, 6.289, 4.513], [0.758, 5.26, 5.83], [2.602, 8.063, 2.138]], "Si": [[8.211, 4.906, 4.211], [1.757, 6.682, 1.773], [8.584, 8.195, 10.516], [3.409, 2.285, 0.413], [7.336, 0.306, 6.655], [6.061, 3.385, 0.02], [8.597, 0.434, 3.872], [4.146, 6.37, 7.404], [10.649, 3.872, 5.626], [9.557, 6.469, 2.226], [1.26, 6.581, 6.602], [0.919, 1.42, 10.16], [7.622, 2.78, 2.295], [5.602, 4.956, 5.365], [0.815, 1.096, 5.084], [5.179, 9.279, 7.081], [4.149, 8.572, 1.626], [2.119, 6.963, 9.292]], "Sr": [[4.659, 4.865, 2.473], [0.088, 9.293, 8.023], [5.894, 7.121, 10.04], [8.945, 4.57, 9.973], [0.078, 9.629, 1.919], [6.577, 8.284, 3.566], [2.842, 8.637, 4.637], [8.117, 0.638, 10.415], [0.743, 3.222, 2.222], [4.562, 1.25, 3.953], [4.795, 2.108, 8.064]]}}, "run_times": ["a learned potential's quench at 7 K/ps in LAMMPS, 4 melts to a run, 4 runs (398 to 401 atoms): 3,594 to 3,720 s each on 4 vCPUs (AMD EPYC).", "a learned potential's quench of 6 small cells in LAMMPS (81 atoms): 178 s on 4 vCPUs (AMD EPYC).", "r²SCAN relaxation, 6 runs (79 to 81 atoms): 24 to 103 s each on 16 vCPUs (AMD EPYC, Intel Xeon).", "r²SCAN single point, 6 runs (79 to 81 atoms): 6 to 18 s each on 16 vCPUs (AMD EPYC).", "HSE06 single point, 6 runs (79 to 81 atoms): 14 to 40 s each on 16 vCPUs (AMD EPYC, Intel Xeon)."]}